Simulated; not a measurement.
{"series": "Adsorption of compounds of Zn on fluorinated bixbyite In₂O₃(111), with 10.1 F per nm²", "what_changes": "the ligands", "about": "These values are gathered from the members' own records, and the series may have further members that aren't given here. A pair of members is compared in the methods that have both. The methods disagree on it if two put it in opposite orders, each by more than any stated margin, and it's otherwise too close to tell if one is within that margin. Signs are counted likewise. A percentage is null where the mean size is within the margin. Agreement between methods doesn't show that they're right.", "quantities": [{"quantity": "adsorption energy, in eV", "methods_and_checks": ["Plane-wave PAW DFT, with one adsorbate in a periodic slab's cell. A learned potential proposed the poses, r²SCAN+rVV10 relaxed the best, and the other functionals took its lowest structure, which they relaxed again on metals and left as it was elsewhere, so another form may be lower in them. Each value is for the lowest structure found in which the adsorbate stays whole, counted from the clean slab and the free adsorbate, and is negative for binding. A member that reacted in every start, or in effect in its lowest structure, is missing. Reactions weren't searched for and no barrier was calculated, so a member with no remark on a lower product may be only metastable too. Members can also differ in their cell, as each one's coverage shows, and unlike surfaces in their slab's thickness and in how fully they're ended."], "members": [{"member": "ZnCl2", "note": "0.6 per nm²; Cl bonded to the surface's In at 2.62 Å; its class is unchecked against measurements", "r²SCAN+rVV10": -2.13, "rev-vdW-DF2": -1.58, "RPBE-D3": -1.25, "HSE06-D3": -2.03, "ωB97M-V": -2.01}, {"member": "ZnMe2", "note": "0.6 per nm²; Zn bonded to the surface's F at 1.91 Å; on a denser k-mesh than usual; this state may have a partly filled band, so its energy may depend more than usual on the coverage; the search also met a lower product of a reaction, at -1.78 eV in r²SCAN+rVV10; that product may have a partly filled band, so its energy may depend more than usual on the coverage; its class is unchecked against measurements; its own record has a doubt", "r²SCAN+rVV10": -0.85, "rev-vdW-DF2": -0.88, "RPBE-D3": -0.77}, {"member": "ZnEt2", "note": "0.6 per nm²; Zn bonded to the surface's F at 1.98 Å; on a denser k-mesh than usual; this state may have a partly filled band, so its energy may depend more than usual on the coverage; the search also met a lower product of a reaction, at -2.03 eV in r²SCAN+rVV10; that product may have a partly filled band, so its energy may depend more than usual on the coverage; its class is unchecked against measurements; its own record has a doubt", "r²SCAN+rVV10": -1.49, "rev-vdW-DF2": -1.42, "RPBE-D3": -1.27}], "agreement": {"margin": 0.05, "all methods": {"on_each_member's_sign": {"agree": 3, "disagree": 0}, "on_each_pair's_order": {"agree": 2, "disagree": 0, "too_close_to_tell": 1}}, "rev-vdW-DF2 against r²SCAN+rVV10": {"on_each_member's_sign": {"agree": 3, "disagree": 0}, "on_each_pair's_order": {"agree": 3, "disagree": 0}, "mean_difference": 0.197, "mean_absolute_difference_as_percent_of_the_mean_size": 14.5, "mean_absolute_difference_in_changes_between_members_as_percent_of_their_mean_size": 45.3}, "RPBE-D3 against r²SCAN+rVV10": {"on_each_member's_sign": {"agree": 3, "disagree": 0}, "on_each_pair's_order": {"agree": 2, "disagree": 0, "too_close_to_tell": 1}, "mean_difference": 0.393, "mean_absolute_difference_as_percent_of_the_mean_size": 26.4, "mean_absolute_difference_in_changes_between_members_as_percent_of_their_mean_size": 62.5}}}]}